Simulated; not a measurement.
{"series": "Single impacts of Ar at 75 eV on bare W(110), along the normal", "what_changes": "the aim", "about": "These values are gathered from the members' own records, and the series may have further members that aren't given here. A pair of members is compared in the methods that have both. The methods disagree on it if two put it in opposite orders, each by more than any stated margin, and it's otherwise too close to tell if one is within that margin. Signs are counted likewise. A percentage is null where the mean size is within the margin. Agreement between methods doesn't show that they're right.", "quantities": [{"quantity": "the share of its energy that the projectile takes away, in %", "methods_and_checks": ["Each value is from one trajectory of a neutral atom into a slab at rest, by Born–Oppenheimer dynamics in VASP in the functional that is named. In r²SCAN this method passed our check against measured scattering and trapping of noble gases on Pt and W, which doesn't test damage or sputtering. The periodic cells are small, which can change what leaves and the damage. Such cells were tested against much larger ones with Ar, on a learned potential. Where either cell lost an atom off its top, both lost as many in about 70%. The counts of broken bonds differed by 28% of their mean. Bonds are judged by distance."], "members": [{"member": "a point 0.1 Å from the highest W atom", "note": "In r²SCAN: The Ar is reflected, and keeps 34.79 eV (46.4% of its energy). Nothing else leaves within 703 fs. Once relaxed, atoms of the slab that have moved by over 1 Å: 2 W (the deepest began 2.2 Å beneath the host's top), of which 1 took a like atom's place. The furthest move is 2.85 Å. Bonds between its remaining atoms that are broken: 13 W–W. New ones: 4 W–W (2.71 to 3.19 Å). Its own record lists a doubt.", "r²SCAN": 46.4}, {"member": "a point 0.1 Å from the middle of the widest gap between the top atoms", "note": "In r²SCAN: The Ar is reflected, and keeps 4.51 eV (6.0% of its energy). Nothing else leaves within 705 fs. Its own record lists a doubt.", "r²SCAN": 6.0}, {"member": "point 1 of an evenly scattered sequence", "note": "In r²SCAN: The Ar is reflected, and keeps 25.17 eV (33.6% of its energy). Nothing else leaves within 700 fs. Once relaxed, atoms of the slab that have moved by over 1 Å: 2 W (the deepest began level with the host's top), of which 1 took a like atom's place. The furthest move is 2.89 Å. Bonds between its remaining atoms that are broken: 11 W–W. New ones: 6 W–W (2.63 to 3.13 Å). Its own record lists a doubt.", "r²SCAN": 33.6}]}, {"quantity": "the projectile's greatest depth beneath the host's highest atom, in Å", "methods_and_checks": ["Each value is from one trajectory of a neutral atom into a slab at rest, by Born–Oppenheimer dynamics in VASP in the functional that is named. In r²SCAN this method passed our check against measured scattering and trapping of noble gases on Pt and W, which doesn't test damage or sputtering."], "members": [{"member": "a point 0.1 Å from the highest W atom", "note": "Its own record lists a doubt.", "r²SCAN": -1.15}, {"member": "a point 0.1 Å from the middle of the widest gap between the top atoms", "note": "Its own record lists a doubt.", "r²SCAN": 1.79}, {"member": "point 1 of an evenly scattered sequence", "note": "Its own record lists a doubt.", "r²SCAN": -0.42}]}, {"quantity": "the greatest kinetic energy of any of the slab's atoms, in eV", "methods_and_checks": ["Each value is from one trajectory of a neutral atom into a slab at rest, by Born–Oppenheimer dynamics in VASP in the functional that is named. In r²SCAN this method passed our check against measured scattering and trapping of noble gases on Pt and W, which doesn't test damage or sputtering."], "members": [{"member": "a point 0.1 Å from the highest W atom", "note": "Its own record lists a doubt.", "r²SCAN": 38.63}, {"member": "a point 0.1 Å from the middle of the widest gap between the top atoms", "note": "Its own record lists a doubt.", "r²SCAN": 26.19}, {"member": "point 1 of an evenly scattered sequence", "note": "Its own record lists a doubt.", "r²SCAN": 17.5}]}, {"quantity": "the potential energy at the step with the greatest force on the projectile, in eV", "methods_and_checks": ["Single points in VASP on structures from one r²SCAN trajectory for each member, counted from the slab at rest and the projectile far away. All the methods share those structures, and what an impact leaves is partly chance, so their agreement doesn't make a jump between members a trend. No such energy has been checked against a measurement."], "members": [{"member": "a point 0.1 Å from the highest W atom", "note": "Its own record lists a doubt.", "r²SCAN": 62.87, "r²SCAN+rVV10": 62.67, "PBEsol": 61.63, "RPBE": 63.8}, {"member": "a point 0.1 Å from the middle of the widest gap between the top atoms", "note": "Its own record lists a doubt.", "r²SCAN": 51.53, "r²SCAN+rVV10": 51.26, "PBEsol": 49.79, "RPBE": 52.77}, {"member": "point 1 of an evenly scattered sequence", "note": "Its own record lists a doubt.", "r²SCAN": 39.91, "r²SCAN+rVV10": 39.7, "PBEsol": 38.62, "RPBE": 40.86}], "agreement": {"margin": 0.2, "all methods": {"on_each_member's_sign": {"agree": 3, "disagree": 0}, "on_each_pair's_order": {"agree": 3, "disagree": 0}}, "r²SCAN+rVV10 against r²SCAN": {"on_each_member's_sign": {"agree": 3, "disagree": 0}, "on_each_pair's_order": {"agree": 3, "disagree": 0}, "mean_difference": -0.227, "mean_absolute_difference_as_percent_of_the_mean_size": 0.4, "mean_absolute_difference_in_changes_between_members_as_percent_of_their_mean_size": 0.3}, "PBEsol against r²SCAN": {"on_each_member's_sign": {"agree": 3, "disagree": 0}, "on_each_pair's_order": {"agree": 3, "disagree": 0}, "mean_difference": -1.42, "mean_absolute_difference_as_percent_of_the_mean_size": 2.8, "mean_absolute_difference_in_changes_between_members_as_percent_of_their_mean_size": 2.2}, "RPBE against r²SCAN": {"on_each_member's_sign": {"agree": 3, "disagree": 0}, "on_each_pair's_order": {"agree": 3, "disagree": 0}, "mean_difference": 1.04, "mean_absolute_difference_as_percent_of_the_mean_size": 2.0, "mean_absolute_difference_in_changes_between_members_as_percent_of_their_mean_size": 1.4}}}, {"quantity": "the lasting energy of the relaxed slab and of all that left it, in eV", "methods_and_checks": ["Single points in VASP on structures from one r²SCAN trajectory for each member, counted from the slab at rest and the projectile far away. All the methods share those structures, and what an impact leaves is partly chance, so their agreement doesn't make a jump between members a trend. No such energy has been checked against a measurement. The periodic cells are small, which can change what leaves and the damage. Such cells were tested against much larger ones with Ar, on a learned potential. Where either cell lost an atom off its top, both lost as many in about 70%. The counts of broken bonds differed by 28% of their mean. Bonds are judged by distance."], "members": [{"member": "a point 0.1 Å from the highest W atom", "note": "One k-point couples the damage to its periodic images, so each method's value includes +0.13 eV, by which a shifted 2×2 mesh changes r²SCAN's on the same structures. Its own record lists a doubt.", "r²SCAN": 4.73, "r²SCAN+rVV10": 4.94, "PBEsol": 4.76, "RPBE": 4.08}, {"member": "a point 0.1 Å from the middle of the widest gap between the top atoms", "note": "It's left out, since a chain of replacements filled the periodic image of its own vacancy. Its own record lists a doubt."}, {"member": "point 1 of an evenly scattered sequence", "note": "One k-point couples the damage to its periodic images, so each method's value includes +0.20 eV, by which a shifted 2×2 mesh changes r²SCAN's on the same structures. Its own record lists a doubt.", "r²SCAN": 3.5, "r²SCAN+rVV10": 3.62, "PBEsol": 3.42, "RPBE": 3.08}], "agreement": {"margin": 0.3, "all methods": {"on_each_member's_sign": {"agree": 2, "disagree": 0}, "on_each_pair's_order": {"agree": 1, "disagree": 0}}, "r²SCAN+rVV10 against r²SCAN": {"on_each_member's_sign": {"agree": 2, "disagree": 0}, "on_each_pair's_order": {"agree": 1, "disagree": 0}, "mean_difference": 0.165, "mean_absolute_difference_as_percent_of_the_mean_size": 4.0, "mean_absolute_difference_in_changes_between_members_as_percent_of_their_mean_size": 7.3}, "PBEsol against r²SCAN": {"on_each_member's_sign": {"agree": 2, "disagree": 0}, "on_each_pair's_order": {"agree": 1, "disagree": 0}, "mean_difference": -0.025, "mean_absolute_difference_as_percent_of_the_mean_size": 1.3, "mean_absolute_difference_in_changes_between_members_as_percent_of_their_mean_size": 8.9}, "RPBE against r²SCAN": {"on_each_member's_sign": {"agree": 2, "disagree": 0}, "on_each_pair's_order": {"agree": 1, "disagree": 0}, "mean_difference": -0.535, "mean_absolute_difference_as_percent_of_the_mean_size": 13.0, "mean_absolute_difference_in_changes_between_members_as_percent_of_their_mean_size": 18.7}}}]}